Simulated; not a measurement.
{"formula": "Nb3Cl8", "space_group": "R-3m", "property": "magnetic ground state among collinear orders", "method": {"name": "r²SCAN+rVV10", "program": "dft", "known_error": "On insulators without a U in our tests, it told rightly whether a magnet has a net moment or is an antiferromagnet in 124 of 135, missed measured ordered moments by 0.4 μB on average, and gave an order to 9 of 22 that really have none. Its competing phases and elements may have used any of our builds. Put on one zero, their energies agreed within 0.13 meV per atom in nine of ten, but about one magnetic run in fifty ended in another state."}, "notes": ["The moments are spins alone, and a site's is that within a sphere whose radius is about 0.4 of its atom's shortest bond.", "A label such as Cl3 counts that element's sites, in the structure's order."], "caution": "Some of these results are doubtful; see the notes after them.", "values": {"magnetic_order": "antiferromagnetic", "kind_of_order_is_decided_in_this_method": true, "net_moment_μB_per_formula_unit": 0.0, "site_moments_μB": {"Nb": [0.16, -0.16], "Cl3": [0.03, -0.03]}, "list_of_orders": [{"order": "the ground state's order (spins opposed in none of the Nb–Nb pairs at 3.95 Å, all at 6.09 Å and all at 6.49 Å)", "energy_meV_per_magnetic_atom": -8.0}, {"order": "spins opposed in none of the Nb–Nb pairs at 3.95 Å, none at 6.09 Å and all at 6.49 Å", "energy_meV_per_magnetic_atom": -7.7}, {"order": "spins opposed in 2/3 of the Nb–Nb pairs at 3.95 Å, 2/3 at 6.09 Å and all at 6.49 Å", "energy_meV_per_magnetic_atom": -7.2}, {"order": "spins opposed in 2/3 of the Nb–Nb pairs at 3.95 Å, 1/3 at 6.09 Å and all at 6.49 Å", "energy_meV_per_magnetic_atom": -7.1}, {"order": "parallel spins", "energy_meV_per_magnetic_atom": 0}]}, "structure": {"cell": {"a": 6.737, "c": 36.866}, "sites": [["Nb", "18h", 0.138, 0.862, 0.4154], ["Cl", "6c", 0, 0, 0.2145], ["Cl", "6c", 0, 0, 0.3657], ["Cl", "18h", 0.1658, 0.8342, 0.5402], ["Cl", "18h", 0.1645, 0.8355, 0.9546]], "relaxed_in": "r²SCAN+rVV10", "starting_structure": "a guess, made by putting other elements into another crystal's structure, and relaxing or resizing it with learned potentials"}, "ground_state": {"method": "r²SCAN+rVV10", "program": "dft", "energy_above_hull_meV_per_atom": 0}, "notes_on_the_results": {"notes": ["By their coarse meshes of k-points, the list's energies can be several meV off.", "Spins are parallel out to 5.86 Å, and opposed in all of the Nb–Nb pairs at 6.09 Å and in all at 6.44 Å. The spins form alternating (001) layers, 6.0 to 6.2 Å apart.", "This is the lowest state found from 17 collinear starts. The list's distances and energies, per Nb, are from rougher runs with fewer k-points, on the structure relaxed from parallel spins. With the two compared states relaxed and with the full k-points, this state lies 8.3 meV per Nb below parallel spins. The list leaves out further states, from −0.3 up.", "In r²SCAN+rVV10, a gap as narrow as this crystal's is often half the real one, or less."]}}